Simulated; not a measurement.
{"formula": "Cs3NdAs2O6", "space_group": "P-3m1", "property": "effective masses", "method": {"name": "r²SCAN without spin–orbit coupling or phonons, as the bare bands' conductivity masses, averaged over each edge's carriers at 300 K", "program": "Our DFT code and BoltzTraP2 26.3.1", "known_error": "We have no test with 4f electrons in the core, and in our tests against HSE06 with spin–orbit coupling, r²SCAN's mean masses were 8% off for the electrons of 12 semiconductors and 13% off for the holes of nine, which were mostly too light."}, "notes": ["A carrier's mass is the harmonic mean over directions.", "The distance to the next band is the least at one k-point, among the states within 0.1 eV of the edge.", "Real 4f levels, which are left out, can lie within the gap, and then take the place of a band edge.", "The remaining notes are on the crystal's structure and ground state.", "Nd is calculated as trivalent, with its 4f electrons held in the core, so their moment and levels are left out. Its PAW file is pslibrary's, regenerated with an added f projector that was set by agreement with VASP.", "The gap in r²SCAN is usually too narrow, but the 4f levels that are left out, above all Pr's and Tb's, can really lie inside a wide gap, and make the real one narrower still."], "structure": {"cell": {"a": 6.172, "c": 7.856}, "sites": [["Cs", "1a", 0, 0, 0], ["Cs", "2d", "1/3", "2/3", 0.3105], ["Nd", "1b", 0, 0, 0.5], ["As", "2d", "1/3", "2/3", 0.7695], ["O", "6i", 0.1844, 0.8156, 0.671]], "relaxed_in": "r²SCAN", "starting_structure": "a guess, made by putting other elements into another crystal's structure, and relaxing or resizing it with learned potentials"}, "values": {"electron_mass_mₑ": 1.6, "electron_masses_by_direction_mₑ": {"in the ab plane": 1.1, "along c": 11}, "electron_density_of_states_mass_mₑ": 4.0, "effective_density_of_conduction_states_at_300_K_per_cm3": 2e+20, "conduction_bottom_at": "Γ", "distance_to_the_next_conduction_band_eV": 0.0, "hole_mass_mₑ": 1.5, "hole_masses_by_direction_mₑ": {"in the ab plane": 1.2, "along c": 2.5}, "hole_density_of_states_mass_mₑ": 1.5, "effective_density_of_valence_states_at_300_K_per_cm3": 4.6e+19, "valence_top_at": "Γ", "distance_to_the_next_valence_band_eV": 0.73}, "ground_state": {"method": "r²SCAN", "program": "our DFT code", "energy_above_hull_meV_per_atom": 0, "magnetic_order_without_4f_moments": "none"}, "notes_on_the_results": {"notes": ["Two bands meet at the conduction bottom, to within 5 meV."]}, "run_times": {"this_property": ["Our DFT code, r²SCAN single point with band energies, 2 runs (12 atoms, 36 k-points): 7 s (bands at 1 k-point) and 14 s (bands at 38 k-points) on 4 vCPUs (Intel Xeon).", "Our DFT code, r²SCAN single point with band energies, 4 runs (12 atoms, 36 k-points): from 16 s (bands at 224 k-points) to 30 s (bands at 320 k-points) on 16 vCPUs (Intel Xeon), summing to 89 s.", "BoltzTraP2, band interpolation and Boltzmann transport (12 atoms, 5 bands, 487 irreducible k-points): 6 s on 4 vCPUs (AMD EPYC).", "Together these used 26 vCPU-minutes."]}}